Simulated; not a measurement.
{"material": "amorphous Si₄₄La₃₇Ti₁₀Al₉ oxide", "family": "silicate, aluminate and oxynitride glasses", "design": {"Al": 9, "Mg": 0, "Sr": 0, "La": 37, "Y": 0, "Sc": 0, "Ta": 0, "Ti": 10, "nitrogen": 0}, "nominal_atomic_percent": {"Si": 15.88, "La": 13.36, "Ti": 3.61, "Al": 3.25, "O": 63.9}, "method": "One small cell of this glass, which a learned potential quenched from the melt. r²SCAN in the DFT code relaxed the atoms without spin, in a cell whose volume the potential had set, and HSE06 was run on the result. A gap lies between a cell's highest filled and lowest empty levels at Γ, so tail and defect states count. The formation energy is from the elements' crystals and O₂ and N₂ molecules, with no correction. The quench is many orders of magnitude faster than any real melt's, and the glass has no hydrogen or pores, so a deposited film may be denser or lighter. This composition may crystallise or unmix when it is really melted.", "check_against_measurements": "None of these values has been checked against measurements.", "atoms_in_the_cell": {"Al": 3, "La": 11, "O": 53, "Si": 13, "Ti": 3}, "shows_crystalline_order": false, "formation_energy_ev_per_atom": -3.289, "r2scan_gap_ev": 3.671, "hse06_gap_ev": 5.016, "relaxation": {"converged": true, "steps": 7, "energy_change_ev": -0.119, "largest_force_left_ev_per_angstrom": 0.051}, "structure_from_the_learned_potential": {"cubic_cell_side_angstrom": 10.623, "positions_angstrom": {"Al": [[6.791, 2.211, 8.294], [2.261, 9.731, 2.516], [7.657, 10.582, 6.133]], "La": [[1.317, 10.559, 10.362], [4.018, 3.976, 5.502], [0.462, 3.737, 8.976], [9.153, 8.246, 7.839], [3.39, 7.784, 5.547], [9.056, 3.118, 5.785], [8.493, 5.209, 1.789], [5.126, 9.51, 8.34], [4.983, 0.376, 3.742], [7.967, 9.254, 2.441], [4.308, 4.904, 9.897]], "O": [[1.839, 4.153, 3.62], [7.002, 5.647, 5.66], [3.966, 4.526, 1.783], [0.72, 6.372, 4.637], [2.089, 5.702, 9.161], [9.136, 7.62, 0.92], [0.824, 7.158, 7.284], [4.123, 10.568, 6.212], [6.49, 0.437, 1.746], [9.092, 7.152, 5.891], [5.579, 2.726, 0.925], [2.905, 1.744, 4.663], [8.159, 2.485, 1.065], [3.331, 0.492, 9.154], [1.83, 0.819, 2.288], [9.32, 5.235, 9.806], [1.436, 0.057, 6.305], [8.926, 4.878, 4.208], [0.883, 8.874, 1.839], [9.426, 10.434, 6.171], [3.086, 8.088, 8.179], [10.44, 2.845, 2.147], [0.079, 2.018, 4.638], [0.427, 5.866, 1.986], [10.568, 4.697, 6.762], [5.128, 5.083, 7.444], [5.192, 2.792, 3.585], [3.423, 9.495, 1.162], [3.14, 9.452, 3.961], [7.283, 9.528, 7.478], [10.537, 1.882, 10.382], [6.241, 4.983, 2.468], [2.454, 5.515, 6.227], [9.512, 0.24, 1.522], [2.738, 3.047, 9.588], [4.098, 6.895, 0.619], [5.701, 8.881, 10.452], [2.875, 2.15, 7.133], [5.059, 2.525, 8.431], [5.364, 8.078, 2.401], [2.676, 6.691, 2.989], [4.564, 5.996, 4.409], [7.402, 6.31, 8.166], [10.459, 1.974, 7.431], [0.031, 10.112, 8.436], [0.888, 7.934, 9.816], [6.741, 5.027, 10.362], [7.017, 10.264, 4.528], [7.823, 3.658, 8.28], [5.457, 7.608, 6.73], [6.93, 1.21, 9.746], [7.229, 1.59, 6.701], [7.99, 7.104, 3.438]], "Si": [[1.428, 5.697, 3.294], [5.283, 3.672, 2.236], [8.288, 6.284, 4.803], [0.018, 0.407, 7.082], [1.836, 7.207, 8.65], [6.199, 6.198, 6.977], [3.544, 2.007, 8.654], [4.644, 8.41, 0.929], [0.869, 5.873, 6.198], [9.683, 1.794, 1.157], [2.801, 0.881, 6.043], [7.823, 5.035, 9.184], [6.784, 1.617, 0.681]], "Ti": [[0.253, 7.458, 0.94], [1.213, 2.302, 3.365], [4.538, 6.27, 2.62]]}}, "structure_relaxed_by_dft": {"cubic_cell_side_angstrom": 10.623, "positions_angstrom": {"Al": [[6.811, 2.23, 8.287], [2.235, 9.701, 2.527], [7.66, 10.587, 6.141]], "La": [[1.307, 10.551, 10.366], [3.988, 3.965, 5.5], [0.492, 3.749, 8.967], [9.141, 8.231, 7.832], [3.391, 7.799, 5.573], [9.075, 3.115, 5.781], [8.449, 5.229, 1.77], [5.136, 9.512, 8.377], [4.974, 0.369, 3.724], [8.008, 9.289, 2.459], [4.329, 4.94, 9.884]], "O": [[1.799, 4.138, 3.664], [6.981, 5.624, 5.647], [3.933, 4.508, 1.803], [0.719, 6.379, 4.642], [2.061, 5.708, 9.186], [9.151, 7.603, 0.913], [0.84, 7.172, 7.273], [4.139, 10.57, 6.211], [6.535, 0.447, 1.739], [9.037, 7.175, 5.858], [5.6, 2.739, 0.921], [2.894, 1.717, 4.655], [8.182, 2.513, 1.051], [3.338, 0.507, 9.158], [1.788, 0.784, 2.281], [9.346, 5.255, 9.759], [1.455, 0.057, 6.334], [8.918, 4.866, 4.2], [0.844, 8.824, 1.867], [9.431, 10.449, 6.168], [3.102, 8.072, 8.227], [10.467, 2.854, 2.135], [0.077, 1.927, 4.596], [0.381, 5.855, 2.011], [10.558, 4.714, 6.764], [5.118, 5.109, 7.452], [5.18, 2.79, 3.58], [3.401, 9.462, 1.175], [3.108, 9.437, 3.976], [7.294, 9.536, 7.493], [10.555, 1.881, 10.374], [6.207, 4.978, 2.469], [2.461, 5.505, 6.247], [9.517, 0.263, 1.523], [2.77, 3.078, 9.564], [4.123, 6.874, 0.644], [5.69, 8.878, 10.483], [2.893, 2.153, 7.126], [5.075, 2.527, 8.418], [5.319, 8.086, 2.444], [2.667, 6.642, 2.969], [4.585, 6.014, 4.431], [7.404, 6.33, 8.142], [10.484, 1.981, 7.419], [0.026, 10.125, 8.434], [0.881, 7.939, 9.824], [6.781, 5.052, 10.349], [7.034, 10.283, 4.522], [7.84, 3.679, 8.257], [5.47, 7.628, 6.726], [6.933, 1.226, 9.741], [7.24, 1.607, 6.688], [7.965, 7.083, 3.406]], "Si": [[1.408, 5.677, 3.302], [5.259, 3.665, 2.23], [8.258, 6.266, 4.779], [0.024, 0.408, 7.079], [1.825, 7.211, 8.664], [6.195, 6.206, 6.96], [3.56, 2.016, 8.647], [4.637, 8.396, 0.955], [0.879, 5.876, 6.197], [9.701, 1.814, 1.144], [2.813, 0.876, 6.048], [7.846, 5.054, 9.153], [6.809, 1.633, 0.675]], "Ti": [[0.259, 7.422, 0.944], [1.208, 2.275, 3.36], [4.536, 6.253, 2.641]]}}, "run_times": ["a learned potential's quench at 7 K/ps in LAMMPS, 4 melts to a run, 4 runs (396 to 399 atoms): 2,480 to 4,207 s each on 4 vCPUs (AMD EPYC, Intel Xeon).", "a learned potential's quench of 6 small cells in LAMMPS (83 atoms): 191 s on 4 vCPUs (AMD EPYC).", "r²SCAN relaxation, 6 runs (78 to 83 atoms): 35 to 73 s each on 16 vCPUs (AMD EPYC).", "r²SCAN single point, 6 runs (78 to 83 atoms): 7 to 13 s each on 16 vCPUs (AMD EPYC, Intel Xeon).", "HSE06 single point, 6 runs (78 to 83 atoms): 22 to 25 s each on 16 vCPUs (AMD EPYC)."]}